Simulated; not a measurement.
{"series": "Ordered monolayers: R = dodecyl; bare tetragonal SrTiO₃(001), SrO-ended; 3.30 molecules per nm²", "what_changes": "the head", "about": "These values are gathered from the members' own records, and the series may have further members that aren't given here. A pair of members is compared in the methods that have both. The methods disagree on it if two put it in opposite orders, each by more than any stated margin, and it's otherwise too close to tell if one is within that margin. Signs are counted likewise. A percentage is null where the mean size is within the margin. Agreement between methods doesn't show that they're right.", "quantities": [{"quantity": "the energy of the equation, per molecule, in eV", "methods_and_checks": ["Plane-wave PAW DFT in VASP 6.6.1, at 0 K with no vibrations. rev-vdW-DF2 relaxed the structures, and r²SCAN+rVV10, optB88-vdW and BEEF-vdW are single points on those. This slab is thin: with four more planes, one layer's change of work function grew by 0.29 eV (12%), and the energy moved by at most 0.05 eV (4%). These calculations missed our marks against measured monolayers, as their changes of work function are off by 69 to 87%, mostly too negative, and their energies are unchecked. A second, harder search of 55 random layers found a packing over 0.1 eV lower for 3 of them, by up to 0.3 eV (16%). It moved their changes of work function, which depend strongly on the packing, by about 0.14 eV (12%) on average, and by up to 1.6 eV."], "members": [{"member": "R–COOH → RCOO* + H*", "rev-vdW-DF2": -3.15, "r²SCAN+rVV10": -3.38, "optB88-vdW": -3.73, "BEEF-vdW": -2.82}, {"member": "R–NH₂ → RNH₂*", "rev-vdW-DF2": -1.65, "r²SCAN+rVV10": -1.75, "optB88-vdW": -2.1, "BEEF-vdW": -1.28}, {"member": "R–OH → RO* + H*", "rev-vdW-DF2": -2.2, "r²SCAN+rVV10": -2.34, "optB88-vdW": -2.67, "BEEF-vdW": -1.87}, {"member": "R–PO(OH)₂ → RPO₃H* + H*", "note": "Protons moved as it relaxed. In each cell the molecules have given 2 to the face, where by the equation they give 1. The values are of the relaxed structure. One of the face's Sr has moved by 2.2 Å under the layer, and the values include that change of the face.", "rev-vdW-DF2": -4.02, "r²SCAN+rVV10": -4.25, "optB88-vdW": -4.64, "BEEF-vdW": -3.79}, {"member": "R–SH → RS* + H*", "rev-vdW-DF2": -2.22, "r²SCAN+rVV10": -2.39, "optB88-vdW": -2.67, "BEEF-vdW": -1.91}, {"member": "R–SO₃H → RSO₃* + H*", "rev-vdW-DF2": -3.7, "r²SCAN+rVV10": -3.95, "optB88-vdW": -4.29, "BEEF-vdW": -3.47}], "agreement": {"margin": 0.1, "all methods": {"on_each_member's_sign": {"agree": 6, "disagree": 0}, "on_each_pair's_order": {"agree": 14, "disagree": 0, "too_close_to_tell": 1}}, "r²SCAN+rVV10 against rev-vdW-DF2": {"on_each_member's_sign": {"agree": 6, "disagree": 0}, "on_each_pair's_order": {"agree": 14, "disagree": 0, "too_close_to_tell": 1}, "mean_difference": -0.187, "mean_absolute_difference_as_percent_of_the_mean_size": 6.6, "mean_absolute_difference_in_changes_between_members_as_percent_of_their_mean_size": 6.3}, "optB88-vdW against rev-vdW-DF2": {"on_each_member's_sign": {"agree": 6, "disagree": 0}, "on_each_pair's_order": {"agree": 14, "disagree": 0, "too_close_to_tell": 1}, "mean_difference": -0.527, "mean_absolute_difference_as_percent_of_the_mean_size": 18.7, "mean_absolute_difference_in_changes_between_members_as_percent_of_their_mean_size": 8.0}, "BEEF-vdW against rev-vdW-DF2": {"on_each_member's_sign": {"agree": 6, "disagree": 0}, "on_each_pair's_order": {"agree": 14, "disagree": 0, "too_close_to_tell": 1}, "mean_difference": 0.3, "mean_absolute_difference_as_percent_of_the_mean_size": 10.6, "mean_absolute_difference_in_changes_between_members_as_percent_of_their_mean_size": 5.9}}}, {"quantity": "the change of work function, in eV", "methods_and_checks": ["Plane-wave PAW DFT in VASP 6.6.1, at 0 K with no vibrations. rev-vdW-DF2 relaxed the structures, and r²SCAN+rVV10, optB88-vdW and BEEF-vdW are single points on those. This slab is thin: with four more planes, one layer's change of work function grew by 0.29 eV (12%), and the energy moved by at most 0.05 eV (4%). These calculations missed our marks against measured monolayers, as their changes of work function are off by 69 to 87%, mostly too negative, and their energies are unchecked. A second, harder search of 55 random layers found a packing over 0.1 eV lower for 3 of them, by up to 0.3 eV (16%). It moved their changes of work function, which depend strongly on the packing, by about 0.14 eV (12%) on average, and by up to 1.6 eV."], "members": [{"member": "R–COOH → RCOO* + H*", "rev-vdW-DF2": 1.5, "r²SCAN+rVV10": 1.64, "optB88-vdW": 1.52, "BEEF-vdW": 1.6}, {"member": "R–NH₂ → RNH₂*", "rev-vdW-DF2": 0.19, "r²SCAN+rVV10": 0.27, "optB88-vdW": 0.19, "BEEF-vdW": 0.18}, {"member": "R–OH → RO* + H*", "rev-vdW-DF2": 1.22, "r²SCAN+rVV10": 1.39, "optB88-vdW": 1.25, "BEEF-vdW": 1.31}, {"member": "R–PO(OH)₂ → RPO₃H* + H*", "note": "Protons moved as it relaxed. In each cell the molecules have given 2 to the face, where by the equation they give 1. The values are of the relaxed structure. One of the face's Sr has moved by 2.2 Å under the layer, and the values include that change of the face.", "rev-vdW-DF2": 1.53, "r²SCAN+rVV10": 1.69, "optB88-vdW": 1.56, "BEEF-vdW": 1.69}, {"member": "R–SH → RS* + H*", "rev-vdW-DF2": 2.4, "r²SCAN+rVV10": 2.58, "optB88-vdW": 2.44, "BEEF-vdW": 2.52}, {"member": "R–SO₃H → RSO₃* + H*", "rev-vdW-DF2": 1.17, "r²SCAN+rVV10": 1.34, "optB88-vdW": 1.19, "BEEF-vdW": 1.28}], "agreement": {"margin": 0.3, "all methods": {"on_each_member's_sign": {"agree": 5, "disagree": 0, "too_close_to_tell": 1}, "on_each_pair's_order": {"agree": 10, "disagree": 0, "too_close_to_tell": 5}}, "r²SCAN+rVV10 against rev-vdW-DF2": {"on_each_member's_sign": {"agree": 5, "disagree": 0, "too_close_to_tell": 1}, "on_each_pair's_order": {"agree": 10, "disagree": 0, "too_close_to_tell": 5}, "mean_difference": 0.15, "mean_absolute_difference_as_percent_of_the_mean_size": 11.2, "mean_absolute_difference_in_changes_between_members_as_percent_of_their_mean_size": 4.8}, "optB88-vdW against rev-vdW-DF2": {"on_each_member's_sign": {"agree": 5, "disagree": 0, "too_close_to_tell": 1}, "on_each_pair's_order": {"agree": 12, "disagree": 0, "too_close_to_tell": 3}, "mean_difference": 0.0233, "mean_absolute_difference_as_percent_of_the_mean_size": 1.7, "mean_absolute_difference_in_changes_between_members_as_percent_of_their_mean_size": 1.9}, "BEEF-vdW against rev-vdW-DF2": {"on_each_member's_sign": {"agree": 5, "disagree": 0, "too_close_to_tell": 1}, "on_each_pair's_order": {"agree": 12, "disagree": 0, "too_close_to_tell": 3}, "mean_difference": 0.095, "mean_absolute_difference_as_percent_of_the_mean_size": 7.4, "mean_absolute_difference_in_changes_between_members_as_percent_of_their_mean_size": 7.7}}}]}